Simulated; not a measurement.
{"what": "One Xe atom of 25 eV hits bare Si(100), with buckled dimers (p(2×2)), along the normal, as an ion from a plasma would", "aimed_at": "point 1 of an evenly scattered sequence", "series": "Other records change one of the energy, the projectile, the angle, the aim and the surface.", "method": "Born–Oppenheimer dynamics on r²SCAN forces from plane-wave PAW DFT in VASP, at a cutoff of 400 eV, with the PAW files Si_GW, H_GW and Xe_GW, the Γ point, Gaussian smearing of 0.08 eV and no dipole correction. Our script moved the atoms by velocity Verlet, with a varying time step. The slab was relaxed in r²SCAN, to forces of 0.04 eV/Å, and starts at rest, with no thermal or zero-point motion. The Xe arrives as a neutral atom with 25 eV far from the surface, and stands for an ion that has been neutralised on its way in. The atoms at the slab's back are on weak springs, with friction and a mass of at least 16 daltons, so that they take up the shock as a deep solid would. Atoms over 6.1 Å to the side of the first contact have a weaker friction, which takes up what would have spread sideways, unless the projectile has touched them or they're off their sites. Spin-polarised states are tried as atoms come loose. They're also tried every 70 steps while a bond is broken. From 700 fs on, up to 32 more trials come every four steps while a recoil of B, C, N, O, S, Se, Mo or W that has been torn from its bonds has no moment, or has come back with a high spin (when a lower one is tried), and up to 20 of them every ten steps while a bond is broken and there's no spin. A torn recoil counts as loose. If a trial's state is lower, and the atom or group that gains the moment is loose, that gets the difference back as motion, having been pulled back by too high a state. Otherwise the difference is lost. Whatever comes clear of the slab is taken out of the cell, and its energy is corrected for the rest of its way by calculating it and the slab apart. The run ends 60 fs after the last atom had 1 eV or was on its way out, or at a limit of time or steps. It goes on for up to 510 fs after the hardest collision while a halogen, or a projectile heavier than He, is driven in and most of the energy is potential, since it may then rebound. This one reached its limit at 700 fs, and was continued while something was on its way out, for up to half as long again. If a bond has changed, an atom other than H is over 2 Å from its place, or the slab has gained or lost an atom, it's then relaxed with its back held, which is a sudden quench.", "surface": "The slab was cut from the bulk crystal, with 7 atomic layers and an H-capped back. The lowest 2 layers and their H are held. The p(2×2) buckling stands in for the real face's closely related c(4×2). For this impact it was repeated sideways, to 2 times the area and thickened by 2.7 Å of its crystal. The cell is Si₁₄₄H₃₂, over 236 Å², and 11.9 Å thick. Here only 64 atoms count as its back, and the rest are free.", "known_errors": "This is one trajectory, and no yield or mean. The first collision changes smoothly with the aim and the energy, but what leaves and what damage stays can change wholly with a shift of a few tenths of an Å, as a real surface's vibrations would bring. The surface is undamaged, where one under a plasma is soon disordered. The electrons stay in their ground state, so an ion's neutralisation energy and any heating of the electrons are left out. Along the part of its path that lies no more than 1 Å outside the slab, Lindhard and Scharff's formula puts the projectile's loss to them at 1.1 eV (4% of its energy), which is only a rough guide for so slow an atom. The usual cells' sizes and frictions were tested with the learned potential NEP89 and a ZBL repulsion, on 780 impacts of Ar at 25 to 75 eV on 13 surfaces, against cells of about 800 to 1,500 atoms, which for the amorphous ones were wider but no deeper. The projectile's fate was the same in 97%, and the energy that it kept differed by a mean 0.4% of the impact's. Where either cell lost an atom off its top, both lost as many in about 70%. The counts of broken bonds differed by 28% of their mean. This sort of impact hasn't been checked against measurements.", "doubts": ["Some of these results are doubtful; see the notes after them."], "depths": "Depths count down from the host's top, which is the highest atom of its own elements in the slab at rest, outside any loose molecule, and are negative above that. Bonds are judged by distance.", "first_atoms_near_the_line_of_flight_in_r²SCAN": [{"atom": "Si", "depth_Å": 0.0, "off_the_line_by_Å": 1.79, "bonded_to": "3 Si", "its_shortest_bond_Å": 2.32}, {"atom": "Si", "depth_Å": 1.43, "off_the_line_by_Å": 0.84, "bonded_to": "4 Si", "its_shortest_bond_Å": 2.33}, {"atom": "Si", "depth_Å": 2.67, "off_the_line_by_Å": 1.49, "bonded_to": "4 Si", "its_shortest_bond_Å": 2.38}, {"atom": "Si", "depth_Å": 4.08, "off_the_line_by_Å": 1.92, "bonded_to": "4 Si", "its_shortest_bond_Å": 2.37}], "outcome_in_r²SCAN": "The Xe is reflected, and keeps 2.09 eV (8.4% of its energy). Nothing else leaves within 802 fs. Once relaxed, atoms of the slab that have moved by over 1 Å: 4 Si (the deepest began 5.6 Å beneath the host's top). The furthest move is 2.01 Å. Bonds between its remaining atoms that are broken: 4 Si–Si. New ones: 5 Si–Si (2.31 to 2.53 Å).", "the_trajectory_in_r²SCAN": {"fs": 802, "steps": 275, "the_projectile's_greatest_depth_Å": 2.75, "its_closest_approaches_Å": {"Si": 2.25}, "falls_to_a_lower_electronic_state": ["0.05 eV at 403 fs"], "what_came_clear": [{"what": "Xe", "through": "the top", "clear_after_fs": 802, "kinetic_energy_far_away_eV": 2.09, "degrees_from_the_normal": 11, "turned_by_degrees": 169, "cost_of_the_rest_of_its_way_when_taken_out_eV": 0.02}], "greatest_kinetic_energy_of_one_of_the_slab's_atoms_eV": {"Si": {"in_the_trajectory": 2.71, "from_a_head-on_collision_of_two_free_atoms": 14.52}}, "where_the_energy_is_at_the_end_eV": {"the_motion_of_all_that_left": 2.09, "the_motion_of_all_that_stayed": 4.09, "potential_energy": 7.76, "taken_up_by_friction": 11.23, "lost_in_changes_of_electronic_state": 0.05, "lost_by_the_total's_error": -0.22}, "some_steps": {"columns": ["fs", "the projectile's depth, Å", "its kinetic energy, eV", "its nearest atom, Å", "the slab's kinetic energy, eV", "the potential energy, eV"], "rows": [[1.3, -3.77, 25.01, "Si 4.17", 0.0, -0.01], [11.6, -3.15, 24.94, "Si 3.62", 0.0, 0.06], [22.3, -2.5, 24.6, "Si 3.09", 0.01, 0.38], [33.2, -1.85, 23.55, "Si 2.66", 0.14, 1.31], [44.5, -1.2, 21.21, "Si 2.41", 0.73, 3.06], [56.5, -0.56, 17.21, "Si 2.36", 2.43, 5.36], [64.5, -0.19, 14.22, "Si 2.25", 4.36, 6.41], [70.3, 0.06, 12.26, "Si 2.26", 5.84, 6.89], [223.3, 2.62, 0.21, "Si 2.86", 5.32, 18.29], [433.3, 1.57, 1.26, "Si 2.99", 5.38, 13.56], [601.3, -0.65, 1.57, "Si 3.40", 4.87, 10.67], [787.3, -3.74, 2.12, "Si 4.29", 4.16, 7.85]]}}, "the_hardest_collision": {"about": "The step with the greatest force on the projectile, before anything had left. Its potential energy counts from the slab at rest and the projectile far away, and is a single point in each method on r²SCAN's structures. ", "fs": 64.5, "depth_Å": -0.19, "nearest_atom": "Si", "distance_Å": 2.25, "r²SCAN_force_eV_per_Å": 10.6, "the_projectile's_kinetic_energy_eV": 14.22, "potential_energy_eV": {"r²SCAN": 6.42, "r²SCAN+rVV10": 6.14, "PBEsol": 5.47, "RPBE": 6.84}, "the_methods'_spread": "1.37 eV, which is 5% of the impact's energy"}, "afterwards": {"about": "The slab was relaxed in r²SCAN to forces of 0.06 eV/Å, which can leave a few tenths of an eV of strain. The lasting energy is that of this slab, and of each atom or group that was taken out, relaxed and at rest, over the untouched slab's and the free projectile's. The other methods' are single points on r²SCAN's structures. One k-point couples the damage to its periodic images, so each method's value includes +0.98 eV, by which a shifted 2×2 mesh changes r²SCAN's on the same structures.", "lasting_energy_eV (negative is downhill)": {"r²SCAN": 5.18, "r²SCAN+rVV10": 5.19, "PBEsol": 4.33, "RPBE": 4.88}, "methods_on_its_sign": "they agree", "starting_places_with_no_like_atom_within_1_Å": "4 Si", "the_furthest_moves_of_over_1_Å": ["Si from 1.39 -0.53 -2.67 to 3.11 -1.34 -3.33", "Si from 0.05 -1.92 -4.08 to -0.16 -2.71 -4.91", "Si from 1.37 -3.23 -5.55 to 2.12 -2.71 -4.90", "Si from 4.11 -3.25 -2.98 to 3.91 -4.03 -2.24"]}, "starting_structure": {"about": "36 atoms at and beneath the first contact, relaxed in r²SCAN. All places are in Cartesian Å, with x and y from the aim, and z from the host's top. The line of flight crosses x = y = 0 at z = 1.99.", "cell": [[10.872, 10.872, 0.0], [-10.872, 10.872, 0.0], [0.0, 0.0, 25.9]], "r²SCAN_gap_on_these_k-points_eV": 0.43, "atoms": ["Si -1.78 -0.08 0.00", "Si 3.65 5.36 0.00", "Si 3.65 -5.51 0.00", "Si -0.88 4.45 -0.01", "Si 4.55 -0.98 -0.01", "Si -6.32 -0.98 -0.01", "Si -0.88 -6.42 -0.01", "Si -4.76 -2.54 -0.70", "Si 6.12 -2.54 -0.70", "Si 0.69 2.89 -0.71", "Si 2.09 -3.95 -0.71", "Si -3.34 1.48 -0.71", "Si -0.12 0.83 -1.43", "Si -2.70 -1.73 -1.43", "Si 2.74 3.70 -1.44", "Si 2.91 -1.90 -1.45", "Si -2.53 3.54 -1.45", "Si 0.04 -4.76 -1.45", "Si -5.40 0.67 -1.45", "Si 5.47 0.67 -1.45", "Si 0.04 6.11 -1.45", "Si -1.33 -3.25 -2.67", "Si 1.39 -0.53 -2.67", "Si 4.11 2.19 -2.68", "Si -1.32 2.18 -2.98", "Si -4.04 -0.53 -2.98", "Si 1.39 4.90 -2.98", "Si 4.11 -3.25 -2.98", "Si 0.05 -1.92 -4.08", "Si 2.73 0.85 -4.08", "Si -2.71 -4.59 -4.08", "Si -2.66 0.81 -4.31", "Si 0.01 3.57 -4.31", "Si -1.27 -0.59 -5.55", "Si 1.41 2.17 -5.55", "Si 1.37 -3.23 -5.55"]}, "notes_on_the_results": {"doubts": ["The run reached its limit of time at 700 fs, and was stopped at 802, so more might yet have happened."]}, "run_times": ["r²SCAN relaxation in VASP (176 atoms): 1,310 s on 32 vCPUs (Intel Xeon).", "single points of a free atom or molecule in VASP, in several spin states (r²SCAN) (1 atoms): 139 s on 16 vCPUs (AMD EPYC).", "a leg of a r²SCAN trajectory in VASP, 6 runs (177 atoms): 2,538 to 7,404 s each on 32 vCPUs (AMD EPYC, Intel Xeon).", "single points in VASP (r²SCAN, r²SCAN+rVV10, PBEsol, RPBE), 3 runs (176 to 177 atoms): 286 to 1,104 s each on 32 vCPUs (AMD EPYC, Intel Xeon).", "single points of a free atom or molecule in VASP, in several spin states (r²SCAN, r²SCAN+rVV10, PBEsol, RPBE) (1 atoms): 111 s on 16 vCPUs (AMD EPYC).", "r²SCAN relaxation in VASP, after an impact (176 atoms): 996 s on 32 vCPUs (Intel Xeon).", "single point in VASP (r²SCAN), 2 runs (176 atoms): 540 to 2,181 s each on 32 vCPUs (Intel Xeon).", "r²SCAN single point in VASP, with Bader's charges by critic2 (176 atoms): 283 s on 32 vCPUs (AMD EPYC)."]}